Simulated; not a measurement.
{"formula": "K3NaP2O7", "space_group": "C222_1", "property": "effective masses", "method": {"name": "r²SCAN without spin–orbit coupling or phonons, as the bare bands' conductivity masses, averaged over each edge's carriers at 300 K", "program": "The DFT code and BoltzTraP2 26.3.1", "known_error": "We have no test on bands as narrow as its holes', whose masses depend strongly on the functional, and whose real carriers often hop as small polarons, while in our tests the electrons' masses of 12 semiconductors were 8% off HSE06's."}, "notes": ["A carrier's mass is the harmonic mean over directions.", "The distance to the next band is the least at one k-point, among the states within 0.1 eV of the edge.", "A density-of-states mass gives the effective density of states at 300 K, and can lie under the conductivity mass where a band isn't parabolic.", "Coordinates of k are in the reciprocal axes of the conventional cell.", "The remaining notes are on the crystal's structure and ground state.", "The gap in r²SCAN is typically 20 to 30% too narrow, by our tests."], "structure": {"cell": {"a": 6.062, "b": 9.884, "c": 13.491}, "sites": [["K", "4a", 0.1169, 0, 0], ["K", "8c", 0.1002, 0.3442, 0.1144], ["Na", "4b", 0, 0.9956, 0.25], ["P", "8c", 0.1099, 0.3154, 0.8507], ["O", "4b", 0, 0.6189, 0.25], ["O", "8c", 0.0681, 0.3269, 0.5706], ["O", "8c", 0.1789, 0.1709, 0.8275], ["O", "8c", 0.1919, 0.0938, 0.3715]], "relaxed_in": "r²SCAN", "starting_structure": "a guess, made by putting other elements into another crystal's structure, and relaxing or resizing it with learned potentials"}, "values": {"electron_mass_mₑ": 0.53, "electron_masses_by_direction_mₑ": {"along c": 0.51, "along a": 0.54, "along b": 0.54}, "electron_density_of_states_mass_mₑ": 0.52, "effective_density_of_conduction_states_at_300_K_per_cm3": 9.5e+18, "conduction_bottom_at": "Γ", "distance_to_the_next_conduction_band_eV": 0.72, "hole_mass_mₑ": 26, "hole_masses_by_direction_mₑ": {"along c": 17, "along a": 31, "along b": 42}, "hole_density_of_states_mass_mₑ": 17, "effective_density_of_valence_states_at_300_K_per_cm3": 1.8e+21, "valence_top_at": "near k = (0.32, 0, 0)", "distance_to_the_next_valence_band_eV": 0.0}, "ground_state": {"method": "r²SCAN", "program": "dft", "energy_above_hull_meV_per_atom": 0, "magnetic_order": "none"}, "run_times": {"this_property": ["r²SCAN single point with band energies, 6 runs (26 atoms, 24 k-points): from 8 s (bands at 32 k-points) to 1.8 min (bands at 320 k-points) on 16 vCPUs, summing to 3.2 min.", "BoltzTraP2, band interpolation and Boltzmann transport (26 atoms, 8 bands, 259 irreducible k-points): 15 s on 4 vCPUs (AMD EPYC).", "Together these used 53 vCPU-minutes."]}}